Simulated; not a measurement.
{"reaction": "NbI5 + CH3 → NbI4 + CH3I", "what": "Abstraction in the gas: CH3 takes I from Nb.", "about": "One reaction of two uncharged molecules in the gas. The first is a precursor for atomic layer or chemical vapour deposition, a fragment of one or the product of its earlier exchanges, and the other a co-reactant, etchant, by-product or radical that it may meet. Such reactions run where doses overlap, and are only analogues of those on a surface. The reaction was listed by rule, so the same pair may react faster in another way, and its molecules may never have been made. Each is taken as a monomer, though some, such as BH3 and many of Al's, dimerise. Formulas show which atoms are joined, and no multiple bonds.", "method": {"program": "PySCF 2.15.1, in Gaussian basis sets with density fitting. Elements beyond Kr have scalar-relativistic core potentials, and lighter ones no relativity.", "search": "The learned potential OrbMol-v2 searched each molecule's shapes, conformers and spins. It sought the path from random guesses with the bonds half made, and by drawing the free molecules together, and followed each saddle down on both sides. Isomers of one complex are taken to interconvert freely.", "structures": "The lowest few forms of each molecule and the lowest path's saddles were relaxed in ωB97X-D3(BJ), in def2-TZVP with def2-SVP on C and H. So were that path's intermediates, and the reactants' complex and the deepest one where the potential binds them by over 34 kJ/mol, in one whole spin. That functional also gave the harmonic vibrations (by finite differences), the dipoles, the Mayer bond orders and the Hirshfeld charges, whose free atoms are spherical, spin-restricted Hartree–Fock ones.", "energies": "Single points on those structures in def2-TZVPD, with no counterpoise correction. ωB97M-V is the main method, and each molecule has the spin that is lowest in it. Open shells are unrestricted, and so is a singlet saddle, pair's complex or molecule with a partly filled d shell, where ωB97X-D3(BJ) finds that lower. Those states were tested for stability only in that functional, from which the others start. The d⁰ molecules of Cr, Ru and Os were tested too, unless a doubt says otherwise, but are taken as open shells only where all four functionals prefer that by 8 kJ/mol or more, since exact exchange favours it. Other singlet molecules are restricted and untested. r²SCAN has no exact exchange, and usually puts barriers too low. Spin–orbit coupling is left out, but for the levels of free O, OH and halogen atoms, which are from separate first-order PBE0 runs in our DFT code.", "CCSD(T)": "On restricted Hartree–Fock orbitals with a frozen core, in def2-TZVPP, plus MP2's change on going to def2-QZVPP. It isn't extrapolated to a complete basis. Transition metals' outer s and p shells, and the d shells of Ga to Br and In to I, are correlated in these valence bases with no counterpoise correction, which overbinds their saddles and complexes (by up to 26 kJ/mol, or 39%, in a few tests in MP2).", "thermal_terms": "Ideal gases at 1 bar, of rigid rotors with unscaled harmonic vibrations, each in one conformer. The entropy of modes under about 100 cm⁻¹ is damped by Grimme's formula. All the methods share these terms.", "rates": "Transition-state theory from the free reactants over each saddle, with Eckart's tunnelling. That is in series with their meeting, as hard spheres 5 Å across, and with the products' parting, by detailed balance with such a meeting (or for a single product, with its falling apart at kT/h). They're forward rates, in the limit of high pressure, with any complex in a steady state. An error of 10 kJ/mol changes one eightfold at 300 °C. The shared entropies' error can be tenfold too, and isn't in the spread."}, "known_errors": ["Against measurements on small molecules, ωB97M-V missed three of our five marks. Its reaction enthalpies are off by 7 kJ/mol on average (8%) in 27 cases with no transition metal, which passed, and by 20 (24%) in 14 with one, which missed. Its 16 rates of abstraction are off threefold on average, which passed. Its 12 other rates are off twentyfold, and their changes between like cases by 106%, which missed. The worst are its only two of transition metals: Ti(NMe2)4 with NH3 is ten million times too slow, for no known reason, and Fe(CO)4 with H2, which changes spin, 20,000 times too fast. Its 20 activation energies are off by 7 kJ/mol (42%), which missed. In that order CCSD(T), which lacks that Ti case, is off by 6%, 16%, elevenfold, eightfold and 21%. Four more cases have no calculated rate. Nearly all the rates are of silanes and germanes, and none is of Mo, W, Ru, Rh or Ir, nor of an exchange between centres, a silylation, an addition to an oxo or a transfer of O.", "In 47 random cases with a rate, most of them small, a separate search from other random starts gave one over ten times higher in 1 (2%), by 300,000 times, and over ten times lower in 2.", "DFT refines only the potential's lowest saddle for a stage, unless that fails. "], "molecules": {"NbI5": {"spin": "singlet", "reacting_bonds": ["Nb–I 2.60 Å, order 1.27"], "charges_e": ["Nb +0.46"], "dipole_D": 0.14, "symmetry_number": 6}, "CH3": {"spin": "doublet", "dipole_D": 0.0, "symmetry_number": 6}, "NbI4": {"spin": "doublet", "charges_e": ["Nb +0.40"], "dipole_D": 0.01, "symmetry_number": 12}, "CH3I": {"spin": "singlet", "reacting_bonds": ["C–I 2.12 Å, order 1.05"], "charges_e": ["C -0.12"], "dipole_D": 1.64, "symmetry_number": 3}}, "reaction_enthalpy_at_298_K_kJ_mol": {"ωB97M-V": -139.0, "PW6B95-D3(BJ)": -103.1, "PBE0-D3(BJ)": -104.8, "r²SCAN-D4": -83.0, "CCSD(T)": -104.8, "range": "56.0 kJ/mol, 52% of their mean size", "signs": "agree"}, "of_which_zero_point_kJ_mol": 17.2, "reaction_entropy_at_298_K_J_mol_K": 8.9, "ωB97M-V_reaction_free_energy_at_1_bar_kJ_mol": {"100 °C": -142.4, "200 °C": -143.2, "300 °C": -143.7, "400 °C": -144.1}, "paths": [{"whole_spin": "doublet", "tries": 256, "path": "The lowest found. A lower one may exist.", "stages": [{"saddle_between": "the reactants' complex and the products' complex, by descents in DFT", "imaginary_mode_cm-1": "128i", "enthalpy_over_the_free_reactants_at_298_K_kJ_mol": {"ωB97M-V": -1.0, "PW6B95-D3(BJ)": -8.3, "PBE0-D3(BJ)": -8.5, "r²SCAN-D4": -7.3, "range": "7.5 kJ/mol, of values near zero", "signs": "too near zero to tell"}, "of_which_zero_point_kJ_mol": 5.7, "entropy_at_298_K_J_mol_K": -112.0, "parting": ["Nb–I 2.62 Å, order 1.31"], "forming": ["C–I 3.07 Å, order 0.13"], "charge_on_the_first_reactants_atoms_e": -0.01, "spin_on_them": 0.15, "structure_Å": "Nb 0.00 0.00 0.00; I 0.98 -0.01 -2.42; I -1.48 2.09 -0.66; I 1.33 1.33 1.77; I 1.31 -2.22 0.48; I -2.18 -1.20 0.79; C 3.25 -1.79 2.82; H 2.48 -1.47 3.53; H 3.85 -1.03 2.31; H 3.58 -2.83 2.81"}], "lowest_complexes_found": [{"what": "the products' complex", "enthalpy_over_the_free_reactants_at_298_K_kJ_mol": {"ωB97M-V": -164.1, "PW6B95-D3(BJ)": -135.3, "PBE0-D3(BJ)": -135.6, "r²SCAN-D4": -98.2, "range": "65.9 kJ/mol, 49% of their mean size", "signs": "agree"}, "entropy_at_298_K_J_mol_K": -131.4, "parting": ["Nb–I 2.88 Å, order 0.53"], "forming": ["C–I 2.11 Å, order 1.03"], "charge_on_the_first_reactants_atoms_e": -0.07, "spin_on_them": 1.0}]}], "rates": {"°C": [100, 200, 300, 400], "log10_rate_constant_cm3_per_molecule_and_s": {"ωB97M-V": [-12.2, -12.1, -12.1, -12.0], "PW6B95-D3(BJ)": [-11.2, -11.3, -11.4, -11.4], "PBE0-D3(BJ)": [-11.2, -11.3, -11.4, -11.4], "r²SCAN-D4": [-11.3, -11.4, -11.5, -11.5], "range": [1.0, 0.8, 0.7, 0.6]}, "ωB97M-V_log10_chance_per_collision": [-3.0, -2.9, -2.9, -2.9], "ωB97M-V_limited_at_300_°C_by": "a saddle", "ωB97M-V_tunnelling_factor_at_the_highest_saddle": [0.99, 0.99, 0.99, 0.99]}, "doubts": ["Some of these results are doubtful; see the notes after them."], "notes_on_the_results": {"doubts": ["Its highest saddle lies below the free reactants in electronic energy, where transition-state theory overstates the rate. No barrier was sought on the way into the complex before it."]}, "run_times": ["search over shapes, conformers and spins, with the learned potential OrbMol-v2, 4 runs (4 to 6 atoms): 12 to 17 s each on 4 vCPUs (AMD EPYC).", "ωB97X-D3(BJ) relaxations and vibrations, and single points in four functionals, in PySCF (6 atoms): 2,190 s on 8 vCPUs (AMD EPYC).", "ωB97X-D3(BJ) relaxations and vibrations, and single points in four functionals, in PySCF, 2 runs (4 to 5 atoms): 17 to 64 s each on 4 vCPUs (AMD EPYC).", "ωB97X-D3(BJ) relaxations and vibrations, and single points in four functionals, in PySCF (5 atoms): 2,119 s on 16 vCPUs (Intel Xeon).", "search for a reaction's path, with the learned potential OrbMol-v2, 2 runs (10 atoms): 108 to 447 s each on 16 vCPUs (AMD EPYC, Intel Xeon).", "ωB97X-D3(BJ) saddle search and vibrations, and single points in four functionals, in PySCF (10 atoms): 5,404 s on 16 vCPUs (AMD EPYC).", "ωB97X-D3(BJ) relaxation of a complex, its vibrations, and single points in four functionals, in PySCF (10 atoms): 2,805 s on 16 vCPUs (AMD EPYC).", "CCSD(T) in a triple-zeta basis, and MP2 in that and a quadruple-zeta one, in PySCF, 2 runs (5 to 6 atoms): 2,899 to 5,202 s each on 32 vCPUs (AMD EPYC).", "CCSD(T) in a triple-zeta basis, and MP2 in that and a quadruple-zeta one, in PySCF, 2 runs (4 to 5 atoms): 11 to 54 s each on 4 vCPUs (AMD EPYC)."]}